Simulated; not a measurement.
{"formula": "V4Cr", "space_group": "R-3m", "property": "magnetocrystalline anisotropy and orbital moments", "method": {"name": "r²SCAN with spin–orbit coupling, in the projected form, by second variation, summed by tetrahedra", "program": "dft", "known_error": "On 20 ferromagnetic metals in our tests, given their measured structures and orders, it had the measured easy direction for 16 and the anisotropy constant within a factor of two for 10, but another order can reverse its sign. r²SCAN has no unique form for spins that can tilt. On 60 random magnets with small cells, in the DFT code but with smearing, older PAW data and coarser k-meshes, the spin–orbit part in its multicollinear form, which we trust less, differed from the projected form's by a median of 21%, and had the other sign for 6. In the projected form, second variation came within 10% of self-consistent runs for 56 of the 58 of those that had both."}, "notes": ["The anisotropy is for 0 K, and includes the dipolar energy. We haven't tested the orbital moments against measurements."], "caution": "The crystal's structure or ground state is in some doubt; see the notes after the results.", "structure": {"cell": {"a": 4.199, "c": 12.702}, "sites": [["V", "6c", 0, 0, 0.1937], ["V", "6c", 0, 0, 0.398], ["Cr", "3a", 0, 0, 0]], "relaxed_in": "r²SCAN", "starting_structure": "a guess, made by putting other elements into another crystal's structure, and relaxing or resizing it with learned potentials"}, "values": {"anisotropy_constant_MJ_per_m3": -0.039, "anisotropy_energy_meV_per_magnetic_atom": -0.0032, "easy_plane_at_right_angles_to": "c", "direction_is_clear_of_the_k_point_error": true, "field_that_turns_it_out_of_the_plane_T": 0.38, "spin_magnetisation_T": 0.26, "orbital_moments_μB": {"spins along c": {"V1": -0.01, "V2": -0.01}, "spins along a": {"V1": -0.009, "V2": -0.012}}}, "ground_state": {"method": "r²SCAN", "program": "dft", "energy_above_hull_meV_per_atom": null, "magnetic_order": "ferrimagnetic", "kind_of_order_is_decided_in_this_method": false}, "notes_on_the_results": {"notes": ["In the calculated order, spins are opposed in all of the Cr–V1 pairs at 2.46 Å and in none of the V1–V1 pairs at 2.52 Å. An element's sites are numbered as they come in the structure. The real crystal's pattern can be another.", "Spin–orbit coupling is added to the collinear state by second variation. In r²SCAN the spin moments within atomic spheres are V1 0.42, V2 0.53, Cr −0.78 μB. The magnetic atoms are taken to be those of V1, V2 and Cr.", "The spins lie in the plane at right angles to c. Along c they cost 0.0032 meV per magnetic atom more, so K = −0.0392 MJ/m³, to within about 0.0077 from the k-points and how they are summed.", "In meV per magnetic atom, the energy along a less that along c is made of −0.0021 from spin–orbit coupling in second variation with smearing, −0.0012 from removing the smearing and +0.0002 from the dipolar fields between the atoms (without a sample's shape). Half the change in each element's spin–orbit energy is V −0.0017, Cr −0.0005. That splits what two elements cause together equally between them, and would add up to the first part if second order were exact. The shares leave out what removing the smearing adds, so they are at best a rough guide to which element causes the anisotropy.", "Orbital moments are means over a site's atoms, projected on orthogonalised (Löwdin) atomic orbitals, in second variation, and positive where parallel to the atom's spin.", "As a magnet it has no easy axis, and so no magnetic hardness.", "The dipolar part is summed over the spin density of the run without spin–orbit coupling. It leaves out each atom's field on itself, taking an atom to be all the points that lie nearest to it.", "In its projected form, r²SCAN sees the spin density only along the direction that is being tested, so a tilt of the spins away from that direction has no exchange field.", "The finest k-mesh has 5,400 points. The directions' energies are summed on it by tetrahedra, which have no smearing but converge more slowly with the k-mesh. The density, the spin and orbital moments and the elements' shares have a Gaussian smearing of 0.1 eV. The PAW data and the cutoff, of 528 eV, are the defaults of the DFT code.", "The remaining notes are on the crystal's structure and ground state.", "The magnetic order is undecided, since the lowest states are too close to rank with confidence. DFT often gives a metal weak moments that the real one lacks, so this one's may not be real.", "The energy above the hull isn't given."]}, "run_times": {"this_property": ["r²SCAN single point (5 atoms, 675 k-points, spin-polarised): 28 s on 4 vCPUs (Intel Xeon).", "NumPy and SciPy, dipolar sum over the spin density: 3 s on 4 vCPUs (Intel Xeon).", "r²SCAN single point with force-theorem magnetic anisotropy, continued from the converged state (5 atoms, 675 k-points, 5,400-point k-mesh for the non-self-consistent bands, spin-polarised): 2.9 min on 4 vCPUs (Intel Xeon).", "Together these used 14 vCPU-minutes."]}}